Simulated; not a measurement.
{"series": "Adsorption of the hydrides of Si, P, S and Cl on GaAs(100)-(2×2), ending in As–S pairs", "what_changes": "the element", "about": "These values are gathered from the members' own records, and the series may have further members that aren't given here. A pair of members is compared in the methods that have both. The methods disagree on it if two put it in opposite orders, each by more than any stated margin, and it's otherwise too close to tell if one is within that margin. Signs are counted likewise. A percentage is null where the mean size is within the margin. Agreement between methods doesn't show that they're right.", "quantities": [{"quantity": "adsorption energy, in eV", "methods_and_checks": ["Plane-wave PAW DFT, with one adsorbate in a periodic slab's cell. A learned potential proposed the poses, r²SCAN+rVV10 relaxed the best, and the other functionals took its lowest structure, which they relaxed again on metals and left as it was elsewhere, so another form may be lower in them. Each value is for the lowest structure found in which the adsorbate stays whole, counted from the clean slab and the free adsorbate, and is negative for binding. A member that reacted in every start, or in effect in its lowest structure, is missing. Reactions weren't searched for and no barrier was calculated, so a member with no remark on a lower product may be only metastable too. Members can also differ in their cell, as each one's coverage shows, and unlike surfaces in their slab's thickness and in how fully they're ended."], "members": [{"member": "SiH4", "note": "0.8 per nm²; no bond to the surface; its class is unchecked against measurements", "r²SCAN+rVV10": -0.3, "rev-vdW-DF2": -0.28, "RPBE-D3": -0.27, "HSE06-D3": -0.41, "ωB97M-V": -0.37}, {"member": "PH3", "note": "0.8 per nm²; P bonded to the surface's As at 2.29 Å, with 1 As–S bond of the slab opened; its class is unchecked against measurements", "r²SCAN+rVV10": -0.45, "rev-vdW-DF2": -0.27, "RPBE-D3": -0.28, "HSE06-D3": -0.59, "ωB97M-V": -0.39}, {"member": "H2S", "note": "0.8 per nm²; no bond to the surface; its class is unchecked against measurements", "r²SCAN+rVV10": -0.38, "rev-vdW-DF2": -0.35, "RPBE-D3": -0.37, "HSE06-D3": -0.46, "ωB97M-V": -0.42}, {"member": "HCl", "note": "0.8 per nm²; hydrogen-bonded; its class is unchecked against measurements", "r²SCAN+rVV10": -0.37, "rev-vdW-DF2": -0.35, "RPBE-D3": -0.34, "HSE06-D3": -0.41, "ωB97M-V": -0.35}], "agreement": {"margin": 0.05, "all methods": {"on_each_member's_sign": {"agree": 4, "disagree": 0}, "on_each_pair's_order": {"agree": 0, "disagree": 2, "too_close_to_tell": 4}}, "rev-vdW-DF2 against r²SCAN+rVV10": {"on_each_member's_sign": {"agree": 4, "disagree": 0}, "on_each_pair's_order": {"agree": 2, "disagree": 2, "too_close_to_tell": 2}, "mean_difference": 0.0625, "mean_absolute_difference_as_percent_of_the_mean_size": 16.7, "mean_absolute_difference_in_changes_between_members_as_percent_of_their_mean_size": 106.5}, "RPBE-D3 against r²SCAN+rVV10": {"on_each_member's_sign": {"agree": 4, "disagree": 0}, "on_each_pair's_order": {"agree": 2, "disagree": 2, "too_close_to_tell": 2}, "mean_difference": 0.06, "mean_absolute_difference_as_percent_of_the_mean_size": 16.0, "mean_absolute_difference_in_changes_between_members_as_percent_of_their_mean_size": 104.3}, "HSE06-D3 against r²SCAN+rVV10": {"on_each_member's_sign": {"agree": 4, "disagree": 0}, "on_each_pair's_order": {"agree": 3, "disagree": 0, "too_close_to_tell": 3}, "mean_difference": -0.0925, "mean_absolute_difference_as_percent_of_the_mean_size": 24.7, "mean_absolute_difference_in_changes_between_members_as_percent_of_their_mean_size": 71.7}, "ωB97M-V against r²SCAN+rVV10": {"on_each_member's_sign": {"agree": 4, "disagree": 0}, "on_each_pair's_order": {"agree": 0, "disagree": 0, "too_close_to_tell": 6}, "mean_difference": -0.0075, "mean_absolute_difference_as_percent_of_the_mean_size": 12.7, "mean_absolute_difference_in_changes_between_members_as_percent_of_their_mean_size": 97.8}}}]}